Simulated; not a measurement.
{"formula": "Ta2V3Rh", "space_group": "P6_3/mmc", "property": "plasma frequency and Fermi velocity", "method": {"name": "r²SCAN", "program": "The DFT code and BoltzTraP2 26.3.1", "known_error": "In our tests on 28 metals, its plasma frequencies missed the measured ones by 13% in the median and were mostly too high, most of all in the magnets Fe and FeSn, at 1.7 and 2.6 times the measured."}, "notes": ["BoltzTraP2 interpolated the bands from 1596 irreducible k-points. The sums over the Fermi surface are at 300 K, without spin–orbit coupling. The plasma frequency is Drude's, unscreened. All electrons are taken to have one mean free path λ, which isn't calculated. Correlations that make electrons heavier are left out."], "values": {"plasma_frequency_eV": 3.18, "rms_fermi_velocity_1e5_m_per_s": 2.62, "resistivity_times_mean_free_path_1e-16_ohm_m2": 14.2, "lowest_plasma_frequency_eV": 2.54, "highest_plasma_frequency_eV": 4.17, "resistivity_times_mean_free_path_along_best_axis_1e-16_ohm_m2": 8.4, "resistivity_times_mean_free_path_along_worst_axis_1e-16_ohm_m2": 21.8}, "structure": {"cell": {"a": 4.987, "c": 8.341}, "sites": [["Ta", "4f", "1/3", "2/3", 0.0578], ["V", "6h", 0.8279, 0.6558, 0.25], ["Rh", "2a", 0, 0, 0]], "relaxed_in": "r²SCAN", "starting_structure": "a guess, made by putting other elements into another crystal's structure, and relaxing or resizing it with learned potentials"}, "ground_state": {"method": "r²SCAN", "program": "dft", "energy_above_hull_meV_per_atom": 0, "magnetic_order": "none"}, "notes_on_the_results": {"notes": ["The plasma frequency is 2.54 eV in the ab plane and 4.17 along c, with a root mean square of 3.18. On their own k-mesh, these sums have 0.84 states per eV and atom at the Fermi level.", "The resistivity times λ is 21.8 × 10⁻¹⁶ Ω m² in the ab plane and 8.40 along c, with a harmonic mean of 14.2."]}, "run_times": {"this_property": ["r²SCAN single point with band energies (12 atoms, 320 k-points, bands at 56 k-points): 20 s on 4 vCPUs (AMD EPYC).", "r²SCAN single point with band energies, 9 runs (12 atoms, 320 k-points): from 10 s (bands at 105 k-points) to 28 s (bands at 798 k-points) on 16 vCPUs (AMD EPYC), summing to 3.0 min.", "BoltzTraP2, band interpolation and Boltzmann transport, 5 runs (12 atoms, 8 bands): from 4 s (56 irreducible k-points) to 23 s (1,596 irreducible k-points) on 4 vCPUs (Intel Xeon), summing to 42 s.", "Together these used 53 vCPU-minutes."]}}